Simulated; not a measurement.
{"material": "P-4m2 AlInAs₂(100) [zincblende (110)] on R3m InSe(0001)", "family": "junctions of semiconductors and insulators", "design": {"substrate": "InSe R3m", "film": "AlInAs2", "fit": 1}, "method": "One abrupt interface between two stoichiometric slabs in vacuum, at 0 K, with the film strained to the substrate. Indices are on the axes of each space group's standard setting. Each crystal was relaxed beforehand in r²SCAN+rVV10 in VASP. The learned potential PET-MAD ranked its faces and endings, and with D3 chose the arrangement, and but for magnetic metals and some other magnets set the film's thinning and inner displacements and each slab's far face, which DFT holds as they are. r²SCAN+rVV10 in our DFT code (PAW, 480 eV, dipole correction) relaxed up to 6 Å on each side of the interface, and the same atoms of each slab alone, for up to three pairs of endings. The values are those of the pair with the highest work of separation less the cost of its two cuts, which is the potential's less what the bare slabs gain in DFT. Band edges are those of the unstrained bulk crystals in HSE06, plus any spin–orbit shift from r²SCAN in VASP, lined up by the atoms' potentials in each slab's middle, and followed to the interface along any field there.", "check_against_measurements": {"summary": "The valence offsets were compared with published measurements on 103 pairs, whatever face was measured, and the conduction offsets on 40, many of them derived from measured gaps. They were 0.91 and 0.93 eV off (root mean square). Half of the valence offsets were within 0.38 eV, but 19 missed by over 1 eV, and the worst by 3.9 eV. Sorted afterwards, those with a face that is said to be made neutral by a partly filled plane, or with a warning of a field, did no better than predicting no change, and those with a gap of over 6 eV were about 1.2 eV off. The work and the dipole are unchecked. About a fifth of the library was added after this comparison: most of its magnets, ordered alloys and semimetals, every crystal of over 24 atoms, and those with Pr, Nd or a noble gas.", "properties": {"valence offset": {"bar": "missed, with a mean error in a change of 0.92 eV, against a bar of 0.35 and 1.76 for predicting no change", "least_change_taken_as_resolved": "0.95 eV"}, "conduction offset": {"bar": "missed, with a mean error in a change of 0.70 eV, against a bar of 0.35 and 1.42 for predicting no change", "least_change_taken_as_resolved": "0.95 eV"}}}, "known_limit": "Our DFT code often warns that a k-mesh, which is shifted off Γ, lacks the crystal's symmetry. For 107 bulk crystals with that warning, the HSE06 gaps were within 0.1 eV of VASP's. Its effect on the slabs is untested.", "warnings": ["Under this face, AlInAs₂'s ordered cell has planes with unlike shares of In and Al, where a random alloy's are alike. So its bare levels and the values belong to this ordering and ending, and needn't be the alloy's.", "AlInAs₂ is a small ordered cell, which stands for a crystal whose mixed atoms are usually disordered. Its gap and band edges may differ from a random one's by a few tenths of an eV.", "Nothing tests how far the two crystals would react in time, or whether this interface could be grown. Other faces, endings or oxygen contents can give very different values."], "substrate": {"formula": "InSe", "space_group": "R3m", "lattice_lengths_A": [4.022, 4.022, 25.297], "face": "(0001)", "cells_in_the_ending": 1, "outer_planes_before_relaxing": "Se, In at 1.3 Å", "on_the_relaxed_bare_face": "each element's outermost atom lies at a depth of 0.0 Å for Se and 1.3 Å for In", "hse06_gap_eV": 1.12, "r2scan_rvv10_gap_without_spin_orbit_coupling_eV": 0.8, "spin_orbit_coupling_included": true, "bare_ionisation_energy_eV": 5.68, "bare_electron_affinity_eV": 4.55}, "film": {"formula": "AlInAs2", "space_group": "P-4m2", "lattice_lengths_A": [4.14, 4.14, 5.898], "face": "(100)", "cells_in_the_ending": 1, "outer_planes_before_relaxing": "InAs, AlAs at 2.1 Å", "on_the_relaxed_bare_face": "each element's outermost atom lies at a depth of 0.0 Å for As, 0.6 Å for In and 2.2 Å for Al", "note": "The lattice lengths are the unstrained crystal's, and the bare levels the strained film's.", "hse06_gap_eV": 1.4, "r2scan_rvv10_gap_without_spin_orbit_coupling_eV": 1.22, "spin_orbit_coupling_included": true, "bare_ionisation_energy_eV": 5.22, "bare_electron_affinity_eV": 3.82}, "fit": "6 cells of AlInAs₂(100) on 10 of InSe(0001), with [011] along [10-10], in 140.1 Å² and 264 atoms; the film is strained by −1.0% and −3.4% in the plane and +1.8% along its normal", "values": {"valence_offset_eV": 0.46, "conduction_offset_eV": 0.73, "work_of_separation_J_per_m2": 0.21, "shortest_distance_across_A": 3.42, "interface_dipole_eV": 0.0, "alignment": "staggered (type II), with the lower conduction edge in InSe and the higher valence edge in AlInAs₂"}, "standard_errors": {}, "definitions": {"valence_offset_eV": "The film's valence edge less the substrate's.", "conduction_offset_eV": "The film's conduction edge less the substrate's.", "work_of_separation_J_per_m2": "The energy to part the interface into two relaxed slabs, with the film still strained.", "shortest_distance_across_A": "The shortest distance between an atom of the substrate and one of the film.", "interface_dipole_eV": "How far joining raises the film's levels against the substrate's, from where a common vacuum level puts them."}, "search": ["the learned potential PET-MAD, with D3's dispersion, relaxed 32 placings of 2 pairs of endings, and has a work of separation of 0.20 J/m² for this one", "InSe ends, before relaxing and in one cell of its face, in Se, In at 1.3 Å", "AlInAs₂ ends, before relaxing and in one cell of its face, in InAs, AlAs at 2.1 Å", "AlInAs₂'s indices are on its ordered cell's axes, and its (100) is the (110) face of its parent zincblende"], "other_endings": ["in the same DFT with AlInAs₂ ending in AlAs, InAs at 2.1 Å, which ranks 0.02 J/m² behind: valence offset +0.31 eV, conduction offset +0.59 eV, dipole +0.01 eV and work of separation 0.19 J/m², with a bare ionisation energy of 5.37 eV for AlInAs₂ and As–Se nearest across (its joined cell's furthest atom, of Al, moved 0.62 Å)"], "bonding": "shortest distance across 3.42 Å (As–Se, the film's atom first); contacts within 1.17 times their covalent radii and 0.7 Å of both atoms' shortest: none", "structure": {"cell_A": [[0.0, 6.966, 0.0], [-20.11, 0.0, 0.0], [0.0, 0.0, 64.0]], "symbols": "Se In In Se Se In In Se Se In In Se Se In In Se Se In In Se Se In In Se Se In In Se Se In In Se Se In In Se Se In In Se Se In In Se Se In In Se Se In In Se Se In In Se Se In In Se Se In In Se Se In In Se Se In In Se Se In In Se Se In In Se Se In In Se Se In In Se Se In In Se Se In In Se Se In In Se Se In In Se Se In In Se Se In In Se Se In In Se Se In In Se Al As In As Al As In As Al As In As Al As In As Al As In As Al As In As Al As In As Al As In As Al As In As Al As In As Al As In As Al As In As Al As In As Al As In As Al As In As Al As In As Al As In As Al As In As Al As In As Al As In As Al As In As Al As In As Al As In As Al As In As Al As In As Al As In As Al As In As Al As In As Al As In As Al As In As Al As In As Al As In As Al As In As Al As In As Al As In As Al As In As", "substrate_atoms": 120, "positions_from_the_learned_potential_A": [[-14.07, 3.49, 7.45], [-16.08, 2.33, 8.72], [-16.09, 2.32, 11.52], [-12.07, 0.0, 12.79], [-16.09, 2.32, 15.89], [-14.08, 1.16, 17.16], [-14.08, 1.16, 19.95], [-16.09, 2.32, 21.22], [-14.08, 1.16, 24.33], [-16.08, 6.96, 25.62], [-18.1, 3.52, 28.38], [-14.07, 1.17, 29.7], [-16.08, 0.01, 7.45], [-18.09, 5.81, 8.72], [-18.1, 5.81, 11.52], [-14.08, 3.48, 12.79], [-18.1, 5.81, 15.89], [-16.09, 4.64, 17.16], [-16.09, 4.64, 19.95], [-18.1, 5.81, 21.22], [-16.09, 4.64, 24.33], [-18.1, 3.49, 25.59], [-0.03, 0.05, 28.34], [-16.11, 4.65, 29.73], [-10.05, 3.49, 7.45], [-12.06, 2.33, 8.72], [-12.07, 2.32, 11.52], [-8.04, 0.0, 12.79], [-12.07, 2.32, 15.89], [-10.06, 1.16, 17.16], [-10.06, 1.16, 19.95], [-12.07, 2.32, 21.22], [-10.06, 1.16, 24.33], [-12.07, 0.0, 25.6], [-14.1, 3.5, 28.41], [-10.04, 1.11, 29.72], [-12.06, 0.01, 7.45], [-14.07, 5.81, 8.72], [-14.08, 5.81, 11.52], [-10.06, 3.48, 12.79], [-14.08, 5.81, 15.89], [-12.07, 4.64, 17.16], [-12.07, 4.64, 19.95], [-14.08, 5.81, 21.22], [-12.07, 4.64, 24.33], [-14.08, 3.48, 25.6], [-16.11, 0.01, 28.44], [-12.05, 4.62, 29.66], [-6.03, 3.49, 7.45], [-8.04, 2.33, 8.72], [-8.04, 2.32, 11.52], [-4.02, 0.0, 12.79], [-8.04, 2.32, 15.89], [-6.03, 1.16, 17.16], [-6.03, 1.16, 19.95], [-8.04, 2.32, 21.22], [-6.03, 1.16, 24.33], [-8.05, 6.96, 25.6], [-10.03, 3.44, 28.42], [-6.0, 1.14, 29.57], [-8.04, 0.01, 7.45], [-10.05, 5.81, 8.72], [-10.06, 5.81, 11.52], [-6.03, 3.48, 12.79], [-10.06, 5.81, 15.89], [-8.04, 4.64, 17.16], [-8.04, 4.64, 19.95], [-10.06, 5.81, 21.22], [-8.04, 4.64, 24.33], [-10.05, 3.48, 25.61], [-12.06, 6.96, 28.41], [-8.0, 4.6, 29.69], [-2.01, 3.49, 7.45], [-4.02, 2.33, 8.72], [-4.02, 2.32, 11.52], [-0.0, 0.0, 12.79], [-4.02, 2.32, 15.89], [-2.01, 1.16, 17.16], [-2.01, 1.16, 19.95], [-4.02, 2.32, 21.22], [-2.01, 1.16, 24.33], [-4.02, 6.96, 25.58], [-6.03, 3.47, 28.33], [-2.02, 1.16, 29.7], [-4.02, 0.01, 7.45], [-6.03, 5.81, 8.72], [-6.03, 5.81, 11.52], [-2.01, 3.48, 12.79], [-6.03, 5.81, 15.89], [-4.02, 4.64, 17.16], [-4.02, 4.64, 19.95], [-6.03, 5.81, 21.22], [-4.02, 4.64, 24.33], [-6.04, 3.49, 25.57], [-8.04, 6.92, 28.4], [-4.03, 4.61, 29.63], [-18.09, 3.49, 7.45], [-20.11, 2.33, 8.72], [-0.0, 2.32, 11.52], [-16.09, 0.0, 12.79], [-0.0, 2.32, 15.89], [-18.1, 1.16, 17.16], [-18.1, 1.16, 19.95], [0.0, 2.32, 21.22], [-18.1, 1.16, 24.33], [-0.0, 0.01, 25.57], [-2.02, 3.46, 28.38], [-18.15, 1.19, 29.64], [-20.11, 0.01, 7.45], [-2.01, 5.81, 8.72], [-2.01, 5.81, 11.52], [-18.1, 3.48, 12.79], [-2.01, 5.81, 15.89], [-20.11, 4.64, 17.16], [0.0, 4.64, 19.95], [-2.01, 5.81, 21.22], [-0.0, 4.64, 24.33], [-2.01, 3.48, 25.59], [-3.97, 6.94, 28.36], [-0.02, 4.7, 29.6], [-0.84, 2.31, 55.78], [-19.9, 0.26, 56.55], [-0.59, 6.16, 54.26], [-19.95, 3.69, 54.06], [-0.62, 2.63, 51.98], [-19.83, 0.37, 52.05], [-0.62, 6.14, 49.91], [-19.97, 3.67, 49.91], [-0.61, 2.64, 47.8], [-19.81, 0.39, 47.8], [-0.62, 6.14, 45.69], [-19.97, 3.67, 45.69], [-0.61, 2.64, 43.58], [-19.81, 0.39, 43.58], [-0.62, 6.14, 41.48], [-19.97, 3.67, 41.47], [-0.61, 2.64, 39.37], [-19.81, 0.39, 39.37], [-0.62, 6.13, 37.28], [-19.98, 3.65, 37.26], [-0.58, 2.63, 35.1], [-19.79, 0.37, 35.16], [-0.86, 5.78, 33.48], [-20.1, 3.45, 32.87], [-4.2, 4.63, 55.78], [-3.14, 2.59, 56.55], [-3.94, 1.52, 54.26], [-3.19, 6.01, 54.06], [-3.97, 4.95, 51.98], [-3.07, 2.69, 52.05], [-3.97, 1.5, 49.91], [-3.21, 6.0, 49.91], [-3.96, 4.97, 47.8], [-3.05, 2.71, 47.8], [-3.97, 1.5, 45.69], [-3.21, 6.0, 45.69], [-3.96, 4.97, 43.58], [-3.05, 2.71, 43.58], [-3.97, 1.5, 41.48], [-3.21, 6.0, 41.47], [-3.96, 4.97, 39.37], [-3.05, 2.71, 39.37], [-3.98, 1.49, 37.28], [-3.22, 5.98, 37.25], [-3.94, 4.99, 35.09], [-3.04, 2.73, 35.16], [-4.23, 1.17, 33.49], [-3.34, 5.83, 32.86], [-10.9, 2.31, 55.78], [-9.84, 0.26, 56.55], [-10.65, 6.16, 54.26], [-9.9, 3.69, 54.06], [-10.68, 2.63, 51.98], [-9.78, 0.37, 52.05], [-10.67, 6.14, 49.91], [-9.91, 3.67, 49.91], [-10.66, 2.64, 47.8], [-9.76, 0.39, 47.8], [-10.67, 6.14, 45.69], [-9.91, 3.67, 45.69], [-10.66, 2.64, 43.58], [-9.76, 0.39, 43.58], [-10.67, 6.14, 41.48], [-9.91, 3.67, 41.47], [-10.66, 2.64, 39.37], [-9.76, 0.39, 39.37], [-10.69, 6.13, 37.28], [-9.93, 3.66, 37.25], [-10.65, 2.66, 35.08], [-9.76, 0.4, 35.16], [-10.92, 5.81, 33.46], [-10.06, 3.49, 32.84], [-7.55, 6.96, 55.78], [-6.49, 4.91, 56.55], [-7.3, 3.84, 54.26], [-6.55, 1.36, 54.06], [-7.33, 0.31, 51.98], [-6.42, 5.01, 52.05], [-7.32, 3.82, 49.91], [-6.56, 1.35, 49.91], [-7.31, 0.32, 47.8], [-6.4, 5.04, 47.8], [-7.32, 3.82, 45.69], [-6.56, 1.35, 45.69], [-7.31, 0.32, 43.58], [-6.4, 5.04, 43.58], [-7.32, 3.82, 41.48], [-6.56, 1.35, 41.47], [-7.31, 0.32, 39.37], [-6.4, 5.04, 39.37], [-7.33, 3.82, 37.27], [-6.57, 1.34, 37.27], [-7.31, 0.35, 35.13], [-6.4, 5.05, 35.15], [-7.58, 3.5, 33.46], [-6.72, 1.16, 32.89], [-14.25, 4.63, 55.78], [-13.19, 2.59, 56.55], [-14.0, 1.52, 54.26], [-13.25, 6.01, 54.06], [-14.03, 4.95, 51.98], [-13.13, 2.69, 52.05], [-14.03, 1.5, 49.91], [-13.27, 6.0, 49.91], [-14.02, 4.97, 47.8], [-13.11, 2.71, 47.8], [-14.03, 1.5, 45.69], [-13.27, 6.0, 45.69], [-14.02, 4.97, 43.58], [-13.11, 2.71, 43.58], [-14.03, 1.5, 41.48], [-13.27, 6.0, 41.47], [-14.02, 4.97, 39.37], [-13.11, 2.71, 39.37], [-14.03, 1.49, 37.27], [-13.28, 5.97, 37.25], [-14.0, 4.98, 35.08], [-13.1, 2.71, 35.15], [-14.25, 1.16, 33.45], [-13.4, 5.8, 32.84], [-17.6, 6.96, 55.78], [-16.55, 4.91, 56.55], [-17.35, 3.84, 54.26], [-16.6, 1.36, 54.06], [-17.38, 0.31, 51.98], [-16.48, 5.01, 52.05], [-17.38, 3.82, 49.91], [-16.62, 1.35, 49.91], [-17.37, 0.32, 47.8], [-16.46, 5.04, 47.8], [-17.38, 3.82, 45.69], [-16.62, 1.35, 45.69], [-17.37, 0.32, 43.58], [-16.46, 5.04, 43.58], [-17.38, 3.82, 41.48], [-16.62, 1.35, 41.47], [-17.37, 0.32, 39.37], [-16.46, 5.04, 39.37], [-17.38, 3.81, 37.27], [-16.63, 1.33, 37.25], [-17.34, 0.32, 35.09], [-16.45, 5.02, 35.14], [-17.6, 3.47, 33.44], [-16.73, 1.14, 32.85]], "relaxed_positions_A": [[-14.07, 3.49, 7.45], [-16.08, 2.33, 8.72], [-16.09, 2.32, 11.52], [-12.07, 0.0, 12.79], [-16.09, 2.32, 15.89], [-14.08, 1.16, 17.16], [-14.08, 1.16, 19.95], [-16.09, 2.32, 21.22], [-14.08, 1.16, 24.33], [-16.09, 6.96, 25.61], [-18.1, 3.51, 28.37], [-14.07, 1.17, 29.68], [-16.08, 0.01, 7.45], [-18.09, 5.81, 8.72], [-18.1, 5.81, 11.52], [-14.08, 3.48, 12.79], [-18.1, 5.81, 15.89], [-16.09, 4.64, 17.16], [-16.09, 4.64, 19.95], [-18.1, 5.81, 21.22], [-16.09, 4.64, 24.33], [-18.1, 3.49, 25.59], [-0.03, 0.04, 28.34], [-16.11, 4.65, 29.71], [-10.05, 3.49, 7.45], [-12.06, 2.33, 8.72], [-12.07, 2.32, 11.52], [-8.04, 0.0, 12.79], [-12.07, 2.32, 15.89], [-10.06, 1.16, 17.16], [-10.06, 1.16, 19.95], [-12.07, 2.32, 21.22], [-10.06, 1.16, 24.33], [-12.07, 0.0, 25.6], [-14.1, 3.5, 28.4], [-10.04, 1.12, 29.7], [-12.06, 0.01, 7.45], [-14.07, 5.81, 8.72], [-14.08, 5.81, 11.52], [-10.06, 3.48, 12.79], [-14.08, 5.81, 15.89], [-12.07, 4.64, 17.16], [-12.07, 4.64, 19.95], [-14.08, 5.81, 21.22], [-12.07, 4.64, 24.33], [-14.08, 3.49, 25.6], [-16.11, 0.01, 28.42], [-12.05, 4.63, 29.65], [-6.03, 3.49, 7.45], [-8.04, 2.33, 8.72], [-8.04, 2.32, 11.52], [-4.02, 0.0, 12.79], [-8.04, 2.32, 15.89], [-6.03, 1.16, 17.16], [-6.03, 1.16, 19.95], [-8.04, 2.32, 21.22], [-6.03, 1.16, 24.33], [-8.05, 6.96, 25.6], [-10.04, 3.45, 28.41], [-6.0, 1.14, 29.56], [-8.04, 0.01, 7.45], [-10.05, 5.81, 8.72], [-10.06, 5.81, 11.52], [-6.03, 3.48, 12.79], [-10.06, 5.81, 15.89], [-8.04, 4.64, 17.16], [-8.04, 4.64, 19.95], [-10.06, 5.81, 21.22], [-8.04, 4.64, 24.33], [-10.05, 3.48, 25.61], [-12.06, 6.96, 28.4], [-8.01, 4.61, 29.67], [-2.01, 3.49, 7.45], [-4.02, 2.33, 8.72], [-4.02, 2.32, 11.52], [0.0, 0.0, 12.79], [-4.02, 2.32, 15.89], [-2.01, 1.16, 17.16], [-2.01, 1.16, 19.95], [-4.02, 2.32, 21.22], [-2.01, 1.16, 24.33], [-4.01, 6.96, 25.58], [-6.03, 3.47, 28.33], [-2.02, 1.17, 29.68], [-4.02, 0.01, 7.45], [-6.03, 5.81, 8.72], [-6.03, 5.81, 11.52], [-2.01, 3.48, 12.79], [-6.03, 5.81, 15.89], [-4.02, 4.64, 17.16], [-4.02, 4.64, 19.95], [-6.03, 5.81, 21.22], [-4.02, 4.64, 24.33], [-6.04, 3.49, 25.57], [-8.05, 6.93, 28.38], [-4.04, 4.62, 29.62], [-18.09, 3.49, 7.45], [-20.11, 2.33, 8.72], [0.0, 2.32, 11.52], [-16.09, 0.0, 12.79], [0.0, 2.32, 15.89], [-18.1, 1.16, 17.16], [-18.1, 1.16, 19.95], [0.0, 2.32, 21.22], [-18.1, 1.16, 24.33], [-0.01, 0.01, 25.57], [-2.02, 3.47, 28.37], [-18.14, 1.19, 29.63], [-20.11, 0.01, 7.45], [-2.01, 5.81, 8.72], [-2.01, 5.81, 11.52], [-18.1, 3.48, 12.79], [-2.01, 5.81, 15.89], [-20.11, 4.64, 17.16], [0.0, 4.64, 19.95], [-2.01, 5.81, 21.22], [0.0, 4.64, 24.33], [-2.01, 3.48, 25.59], [-3.98, 6.94, 28.36], [-0.02, 4.69, 29.59], [-0.85, 2.3, 55.79], [-19.9, 0.26, 56.56], [-0.6, 6.16, 54.27], [-19.96, 3.68, 54.07], [-0.63, 2.62, 51.99], [-19.83, 0.36, 52.06], [-0.62, 6.13, 49.92], [-19.97, 3.67, 49.92], [-0.61, 2.64, 47.81], [-19.81, 0.38, 47.81], [-0.62, 6.13, 45.7], [-19.97, 3.67, 45.7], [-0.61, 2.64, 43.6], [-19.81, 0.38, 43.6], [-0.62, 6.13, 41.49], [-19.97, 3.67, 41.49], [-0.61, 2.64, 39.38], [-19.81, 0.38, 39.38], [-0.63, 6.12, 37.29], [-19.97, 3.64, 37.27], [-0.58, 2.64, 35.12], [-19.8, 0.37, 35.17], [-0.84, 5.79, 33.47], [-20.1, 3.45, 32.88], [-4.2, 4.63, 55.79], [-3.14, 2.58, 56.56], [-3.95, 1.51, 54.27], [-3.2, 6.0, 54.07], [-3.98, 4.94, 51.99], [-3.08, 2.68, 52.06], [-3.97, 1.49, 49.92], [-3.21, 5.99, 49.92], [-3.96, 4.96, 47.81], [-3.06, 2.7, 47.81], [-3.97, 1.49, 45.7], [-3.21, 5.99, 45.7], [-3.96, 4.96, 43.6], [-3.06, 2.7, 43.6], [-3.97, 1.49, 41.49], [-3.21, 5.99, 41.49], [-3.96, 4.96, 39.38], [-3.06, 2.7, 39.38], [-3.98, 1.49, 37.28], [-3.22, 5.97, 37.26], [-3.95, 4.99, 35.11], [-3.04, 2.73, 35.17], [-4.21, 1.18, 33.48], [-3.33, 5.82, 32.88], [-10.9, 2.3, 55.79], [-9.85, 0.26, 56.56], [-10.65, 6.16, 54.27], [-9.9, 3.68, 54.07], [-10.68, 2.62, 51.99], [-9.78, 0.36, 52.06], [-10.68, 6.13, 49.92], [-9.92, 3.67, 49.92], [-10.67, 2.64, 47.81], [-9.76, 0.38, 47.81], [-10.68, 6.13, 45.7], [-9.92, 3.67, 45.7], [-10.67, 2.64, 43.6], [-9.76, 0.38, 43.6], [-10.68, 6.13, 41.49], [-9.92, 3.67, 41.49], [-10.67, 2.64, 39.38], [-9.76, 0.38, 39.38], [-10.69, 6.13, 37.28], [-9.93, 3.65, 37.26], [-10.65, 2.66, 35.1], [-9.76, 0.39, 35.17], [-10.91, 5.82, 33.45], [-10.06, 3.48, 32.85], [-7.55, 6.95, 55.79], [-6.49, 4.9, 56.56], [-7.3, 3.83, 54.27], [-6.55, 1.36, 54.07], [-7.33, 0.3, 51.99], [-6.43, 5.0, 52.06], [-7.33, 3.81, 49.92], [-6.57, 1.34, 49.92], [-7.32, 0.31, 47.81], [-6.41, 5.03, 47.81], [-7.33, 3.81, 45.7], [-6.57, 1.34, 45.7], [-7.32, 0.31, 43.6], [-6.41, 5.03, 43.6], [-7.33, 3.81, 41.49], [-6.57, 1.34, 41.49], [-7.32, 0.31, 39.38], [-6.41, 5.03, 39.38], [-7.33, 3.81, 37.28], [-6.57, 1.34, 37.28], [-7.31, 0.35, 35.14], [-6.4, 5.05, 35.16], [-7.57, 3.51, 33.46], [-6.71, 1.16, 32.91], [-14.25, 4.63, 55.79], [-13.2, 2.58, 56.56], [-14.0, 1.51, 54.27], [-13.25, 6.0, 54.07], [-14.03, 4.94, 51.99], [-13.13, 2.68, 52.06], [-14.03, 1.49, 49.92], [-13.27, 5.99, 49.92], [-14.02, 4.96, 47.81], [-13.11, 2.7, 47.81], [-14.03, 1.49, 45.7], [-13.27, 5.99, 45.7], [-14.02, 4.96, 43.6], [-13.11, 2.7, 43.6], [-14.03, 1.49, 41.49], [-13.27, 5.99, 41.49], [-14.02, 4.96, 39.38], [-13.11, 2.7, 39.38], [-14.03, 1.48, 37.28], [-13.28, 5.97, 37.26], [-14.0, 4.98, 35.09], [-13.1, 2.72, 35.16], [-14.24, 1.17, 33.45], [-13.4, 5.8, 32.85], [-17.61, 6.95, 55.79], [-16.55, 4.9, 56.56], [-17.35, 3.83, 54.27], [-16.6, 1.36, 54.07], [-17.38, 0.3, 51.99], [-16.48, 5.0, 52.06], [-17.38, 3.81, 49.92], [-16.62, 1.34, 49.92], [-17.37, 0.31, 47.81], [-16.46, 5.03, 47.81], [-17.38, 3.81, 45.7], [-16.62, 1.34, 45.7], [-17.37, 0.31, 43.6], [-16.46, 5.03, 43.6], [-17.38, 3.81, 41.49], [-16.62, 1.34, 41.49], [-17.37, 0.31, 39.38], [-16.46, 5.03, 39.38], [-17.38, 3.8, 37.28], [-16.62, 1.32, 37.26], [-17.34, 0.33, 35.1], [-16.45, 5.03, 35.15], [-17.6, 3.48, 33.44], [-16.73, 1.14, 32.87]], "largest_force_eV_per_A": 0.019}, "run_times": ["structure search with the learned potential PET-MAD and D3 (264 atoms): 418 s on 16 vCPUs (Intel Xeon).", "r²SCAN+rVV10 potentials and edges of a bulk crystal in our DFT code, 2 runs (4 atoms): 4 to 8 s each on 16 vCPUs (AMD EPYC, Intel Xeon).", "HSE06 band edges of a bulk crystal in our DFT code, 2 runs (4 atoms): 7 to 13 s each on 16 vCPUs (AMD EPYC).", "r²SCAN+rVV10 relaxation of a slab in our DFT code, 5 runs (120 to 264 atoms): 116 to 1,208 s each on 16 vCPUs (AMD EPYC, Intel Xeon).", "r²SCAN+rVV10 single point of a slab in our DFT code, 2 runs (264 atoms): 580 to 585 s each on 60 vCPUs (Intel Xeon).", "r²SCAN+rVV10 single point of a slab in our DFT code, 3 runs (120 to 144 atoms): 236 to 348 s each on 16 vCPUs (AMD EPYC).", "r²SCAN+rVV10 relaxation of a slab in our DFT code, with no result as it stopped with an error: 1,112 s on 16 vCPUs (Intel Xeon)."]}